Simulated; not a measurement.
{"title": "Diffusion of Sb through TiN, as an interstitial", "series": ["Guests in TiN, between the sites", "Sb in conducting nitrides, between the sites"], "method": "Plane-wave PAW DFT in our DFT code, in a neutral periodic cell of the ideal crystal, of fixed size, at 0 K, with no zero-point energy or spin–orbit coupling. The learned potential PET-OMat-S 1.0 proposed starting structures, and gives none of the values. r²SCAN relaxed them with quicker settings: a 2×2×2 k-mesh, a smearing of 0.2 eV, coarser grids, larger cores for a host's late metals, and plane waves that fade out around 390 eV. r²SCAN's energies are single points at those structures, on a 6×6×6 mesh (interpolated from a coarser one) with that cutoff at 510 eV and a search for lower electronic and magnetic states, and are extrapolated from a smearing of 0.1 eV to none. PBEsol, RPBE and optB86b-vdW gave single points on the coarse mesh, with spin only where r²SCAN has moments and with those structures stretched to each one's own lattice, and take r²SCAN's correction for the mesh.", "search": "The potential found 11 forms and tried 76 paths between them. r²SCAN then made 15 relaxations, screened the saddles that could matter by single points, and made 6 climbing-image elastic bands, from bent starts. No saddle's vibrations were calculated. The search lets the guest push out a host atom that stays near, but adds no other defect to the ideal crystal. This is diffusion through the perfect lattice, while in a real film grain boundaries are often much faster.", "definitions": "The migration barrier is the highest saddle of the lowest path found on which the guest can travel without end, over the defect's lowest form. The highest saddle over the guest's own element is the solution energy plus the barrier. The guest comes from rhombohedral Sb. A relaxation volume is by how much the defect would swell a free crystal, and directions are on the conventional cell's three axes.", "known_errors": "Interstitials' barriers in compounds haven't been checked against measurements. In tests, a final mesh 1.6 times as dense moved 9 barriers by 0.01 eV on average (0.4% of their size, and 0.03 eV at most), and 21 vacancies' formation energies by 0.03 eV on average (1.4% of their size, and 0.13 eV at most). Cells of twice the size moved 14 barriers by 0.09 eV on average (3.0% of their size, and 0.39 eV at most), and 12 vacancies' formation energies by 0.07 eV on average (2.3% of their size, and 0.29 eV at most). VASP in our DFT code's place moved 7 barriers by 0.01 eV on average (0.3% of their size, and 0.02 eV at most), and 4 vacancies' formation energies by 0.01 eV on average (0.3% of their size, and 0.02 eV at most). The search can miss a lower path or form. Of 53 routes that a test searched again, twice as hard and with other potentials, 4 ended with a saddle or a resting form over 0.1 eV lower, and 2 with one that much higher, by up to 23% of the barrier. ", "host": {"name": "TiN", "structure": "rock salt", "space_group": "Fm-3m (225)", "r²SCAN lattice constants, Å": [4.232, 4.232, 4.232], "r²SCAN bulk modulus, GPa": 296, "supercell": "128 sites, at least 11.97 Å from their images", "formation energy, eV per atom": {"r²SCAN": -1.95, "PBEsol": -1.93, "RPBE": -1.52, "optB86b-vdW": -1.94}, "r²SCAN mean Bader charges, e": {"Ti": 1.83, "N": -1.83}, "r²SCAN chemical potentials, in eV from the pure elements'": {"Ti-rich (where N vacancies cost nothing)": {"Ti": -0.89, "N": -3.01}, "N-rich (where Ti vacancies cost nothing)": {"Ti": -3.11, "N": -0.8}}}, "values": {"migration barrier, eV": {"r²SCAN": 2.61, "PBEsol": 2.8, "RPBE": 2.42, "optB86b-vdW": 2.64}, "solution energy, eV": {"r²SCAN": 14.74, "PBEsol": 14.23, "RPBE": 13.58, "optB86b-vdW": 14.14}, "highest saddle over the guest's own element, eV": {"r²SCAN": 17.34, "PBEsol": 17.03, "RPBE": 16.0, "optB86b-vdW": 16.77}, "directions": "That barrier is for travel in all three dimensions.", "with the guest never resting on a host atom's site": {"lowest such form over the lowest of all, eV": {"r²SCAN": 1.74, "PBEsol": 1.86, "RPBE": 1.71, "optB86b-vdW": 1.75}, "migration barrier from that form, eV": {"r²SCAN": 1.14, "PBEsol": 1.16, "RPBE": 0.99, "optB86b-vdW": 1.12}}, "agreement": "r²SCAN, PBEsol, RPBE and optB86b-vdW put the migration barrier from 2.42 to 2.80 eV, a spread of 15% of r²SCAN's value."}, "rates": {"about": "Each is log₁₀ of a rate in s⁻¹, as ν exp(−E/kT) with that functional's energy. ν is 4.6 THz, the frequency in a sine-shaped well of the limiting hop's r²SCAN height, length and mass. That leaves out the entropy and the number of equivalent hops, which can add two or more decades, and an error of 0.1 eV is 0.75 decades at 400 °C.", "one interstitial's passages over the highest saddle": {"100 °C": {"r²SCAN": -22.6, "PBEsol": -25.2, "RPBE": -20.1, "optB86b-vdW": -23.0}, "400 °C": {"r²SCAN": -6.9, "PBEsol": -8.3, "RPBE": -5.5, "optB86b-vdW": -7.1}, "800 °C": {"r²SCAN": 0.4, "PBEsol": -0.5, "RPBE": 1.3, "optB86b-vdW": 0.3}}}, "the lowest form, in r²SCAN": {"form": "The guest is on a site of N, 0.2 Å from its centre. Empty or shared site: N (2.8 Å from the guest). An atom of N (2.8 Å from the guest) lies off the sites, 1.32 Å from an atom of N. An atom of N (2.8 Å from the guest) lies off the sites, 1.32 Å from an atom of N.", "guest's nearest atoms' distances, Å": {"Ti": [2.42, 2.42, 2.42, 2.42, 2.48, 2.48], "N": [2.84, 2.84, 2.97, 2.97, 2.98, 2.98, 3.12, 3.12, 3.13, 3.13, 3.14, 3.14]}, "guest's Bader charge, e": -0.88, "guest's Bader volume, Å³": 19.7, "guest's moment, μB": 0.0, "relaxation volume, Å³": 32.8, "atoms around the guest (x y z from it, Å)": "Ti -2.40 0.17 0.17; Ti 0.02 0.45 -2.38; Ti 2.41 0.16 0.16; Ti 0.02 -2.38 0.45; Ti 0.01 2.48 0.19; Ti 0.01 0.19 2.48; N 0.00 -2.42 -1.49; N 0.00 -1.49 -2.42; N -2.16 0.20 -2.03; N -2.16 -2.03 0.20; N 2.17 -2.03 0.20; N 2.17 0.20 -2.03; N 0.01 2.39 -2.00; N 0.01 -2.00 2.39; N -2.14 2.28 0.14; N -2.14 0.14 2.28; N 2.15 0.14 2.28; N 2.15 2.28 0.14; N 0.00 2.27 2.27; Ti -2.03 -1.96 -1.96; Ti 2.05 -1.97 -1.97"}, "the highest saddle, in r²SCAN": {"on a hop in which": "the guest moves 1.48 Å, an atom of N moves 1.4 Å and an atom of Ti moves 1.18 Å", "guest's nearest atoms' distances, Å": {"N": [2.06, 2.28, 2.29], "Ti": [2.36, 2.45, 2.45]}, "guest's Bader charge, e": 0.39, "guest's Bader volume, Å³": 16.0, "guest's moment, μB": 0.0, "relaxation volume, Å³": 35.9, "atoms around the guest (x y z from it, Å)": "N -1.65 0.88 -0.87; N 1.10 -1.98 -0.28; N 1.10 0.30 1.98; Ti 1.84 1.06 -1.04; Ti -1.22 -2.10 -0.31; Ti -1.21 0.34 2.10; Ti -1.04 0.28 -2.58; Ti -1.04 2.58 -0.27; N -1.09 -1.85 1.86; Ti 1.09 -1.88 1.89; N 1.10 0.34 -2.67; N 1.10 2.69 -0.32; N -1.08 -1.82 -2.43; N -1.08 2.45 1.83; Ti 1.06 -1.83 -2.46; Ti 1.06 2.47 1.84; Ti -3.34 0.30 -0.28; N 3.37 0.29 -0.28"}, "path": {"about": "Energies here are r²SCAN's with the quicker settings, over form A, which is the lowest with the final ones. These hops can be repeated without end, and each round advances the guest by 1.5 Å along [1 0 -1] on average.", "forms": {"A": {"energy, eV": 0.0, "form": "The guest is on a site of N, 0.2 Å from its centre. Empty or shared site: N (2.8 Å from the guest). An atom of N (2.8 Å from the guest) lies off the sites, 1.32 Å from an atom of N. An atom of N (2.8 Å from the guest) lies off the sites, 1.32 Å from an atom of N."}, "B": {"energy, eV": 0.78, "form": "The guest is on a site of N, 0.02 Å from its centre. Empty or shared site: N (3.0 Å from the guest). An atom of N (2.3 Å from the guest) lies off the sites, 1.35 Å from an atom of N. An atom of N (3.6 Å from the guest) lies off the sites, 1.35 Å from an atom of N."}, "C": {"energy, eV": 1.1, "form": "The guest is on a site of N, 0.38 Å from its centre. An atom of N (2.0 Å from the guest) lies off the sites, 1.94 Å from an atom of Ti."}, "D": {"energy, eV": 1.66, "form": "The guest lies off the sites, 0.79 Å from the nearest. Empty or shared site: Ti (0.8 Å from the guest). An atom of Ti (2.4 Å from the guest) lies off the sites, 1.91 Å from an atom of N."}}, "hops": [{"from": "A", "to": "B", "in which": "an atom of N moves 0.96 Å and an atom of N moves 0.93 Å", "top, eV": 0.91}, {"from": "B", "to": "C", "in which": "an atom of N moves 1.33 Å", "top, eV": 1.85}, {"from": "C", "to": "D", "in which": "the guest moves 1.48 Å, an atom of N moves 1.4 Å and an atom of Ti moves 1.18 Å", "top, eV": 2.68}, {"from": "D", "to": "C", "in which": "the guest moves 1.48 Å, an atom of N moves 1.4 Å and an atom of Ti moves 1.18 Å", "top, eV": 2.68}, {"from": "C", "to": "B", "in which": "an atom of N moves 1.33 Å", "top, eV": 1.85}, {"from": "B", "to": "A", "in which": "an atom of N moves 0.96 Å and an atom of N moves 0.93 Å", "top, eV": 0.91}]}, "run_times": ["r²SCAN relaxation of the perfect supercell, in our DFT code (128 atoms): 56 s on 16 vCPUs (AMD EPYC).", "r²SCAN single points at the full cutoff, on the fine mesh with a search for lower electronic states, and on the coarse mesh, in our DFT code (128 atoms): 344 s on 32 vCPUs (AMD EPYC).", "single points in PBEsol, RPBE, optB86b-vdW, in our DFT code (128 atoms): 128 s on 8 vCPUs (AMD EPYC).", "relaxations of a reference crystal or molecule in each functional, in our DFT code, 8 runs (2 to 6 atoms): 6 to 54 s each on 8 vCPUs (AMD EPYC).", "a search for forms and paths with the learned potential PET-OMat-S 1.0, which only proposes structures (129 atoms): 1,224 s on 8 vCPUs (AMD EPYC).", "a stretch of the search for the lowest path, which is many r²SCAN relaxations and elastic bands, in our DFT code (129 atoms): 214 s on one H100.", "r²SCAN single points at the full cutoff, on the fine mesh with a search for lower electronic states, and on the coarse mesh, in our DFT code, 4 runs (129 atoms): 34 to 40 s each on one H100.", "single points in PBEsol, RPBE, optB86b-vdW, in our DFT code (129 atoms): 23 s on one H100."]}